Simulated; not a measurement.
{"series": "Light impurities in NbB₂, at Nb vacancies", "what_changes": "the guest", "about": "These values are gathered from the members' own records, and the series may have further members that aren't given here. A pair of members is compared in the methods that have both. The methods disagree on it if two put it in opposite orders, each by more than any stated margin, and it's otherwise too close to tell if one is within that margin. Signs are counted likewise. A percentage is null where the mean size is within the margin. Agreement between methods doesn't show that they're right.", "quantities": [{"quantity": "the static solution energy from the guest's element, with the removed atom going to its own pure element, in eV", "methods_and_checks": ["Calculated in VASP, in an ideal crystal, at r²SCAN's structures, which began from learned potentials' searches. The other methods are single points. We found no sound measurement for this sort of guest and host, so these values are unchecked."], "members": [{"member": "H", "note": "The guest's element is taken as H₂ gas. Its own record lists a doubt.", "r²SCAN": 2.62, "r²SCAN+rVV10": 2.73, "PBEsol": 2.85, "RPBE": 2.67}, {"member": "C", "note": "The guest's element is taken as diamond, which is not its standard state. That vacancy isn't a plain one: with the guest a host atom leaves its site. Its own record lists a doubt.", "r²SCAN": 5.81, "r²SCAN+rVV10": 5.94, "PBEsol": 6.15, "RPBE": 5.58}, {"member": "N", "note": "The guest's element is taken as N₂ gas. Its own record lists a doubt.", "r²SCAN": 4.52, "r²SCAN+rVV10": 4.52, "PBEsol": 4.63, "RPBE": 4.75}, {"member": "O", "note": "The guest's element is taken as O₂ gas. Its own record lists a doubt.", "r²SCAN": 1.76, "r²SCAN+rVV10": 1.79, "PBEsol": 2.19, "RPBE": 2.15}, {"member": "F", "note": "The guest's element is taken as F₂ gas. That vacancy isn't a plain one: with the guest a host atom leaves its site. Its own record lists a doubt.", "r²SCAN": 1.26, "r²SCAN+rVV10": 1.25, "PBEsol": 1.79, "RPBE": 1.78}, {"member": "Cl", "note": "The guest's element is taken as Cl₂ gas. Its own record lists a doubt.", "r²SCAN": 7.58, "r²SCAN+rVV10": 7.44, "PBEsol": 7.39, "RPBE": 7.62}], "agreement": {"margin": 0.03, "all methods": {"on_each_member's_sign": {"agree": 6, "disagree": 0}, "on_each_pair's_order": {"agree": 15, "disagree": 0}}, "r²SCAN+rVV10 against r²SCAN": {"on_each_member's_sign": {"agree": 6, "disagree": 0}, "on_each_pair's_order": {"agree": 15, "disagree": 0}, "mean_difference": 0.02, "mean_absolute_difference_as_percent_of_the_mean_size": 1.8, "mean_absolute_difference_in_changes_between_members_as_percent_of_their_mean_size": 3.8}, "PBEsol against r²SCAN": {"on_each_member's_sign": {"agree": 6, "disagree": 0}, "on_each_pair's_order": {"agree": 15, "disagree": 0}, "mean_difference": 0.242, "mean_absolute_difference_as_percent_of_the_mean_size": 7.8, "mean_absolute_difference_in_changes_between_members_as_percent_of_their_mean_size": 10.2}, "RPBE against r²SCAN": {"on_each_member's_sign": {"agree": 6, "disagree": 0}, "on_each_pair's_order": {"agree": 15, "disagree": 0}, "mean_difference": 0.167, "mean_absolute_difference_as_percent_of_the_mean_size": 6.2, "mean_absolute_difference_in_changes_between_members_as_percent_of_their_mean_size": 10.9}}}, {"quantity": "the static binding energy of an interstitial guest to the vacancy, positive where they attract, in eV", "methods_and_checks": ["Calculated in VASP, in an ideal crystal, at r²SCAN's structures, which began from learned potentials' searches. The other methods are single points. We found no sound measurement for this sort of guest and host, so these values are unchecked."], "members": [{"member": "H", "note": "Its own record lists a doubt.", "r²SCAN": 1.08, "r²SCAN+rVV10": 1.09, "PBEsol": 1.11, "RPBE": 1.07}, {"member": "C", "note": "That vacancy isn't a plain one: with the guest a host atom leaves its site. Its own record lists a doubt.", "r²SCAN": 1.04, "r²SCAN+rVV10": 1.12, "PBEsol": 1.3, "RPBE": 1.07}, {"member": "N", "note": "Its own record lists a doubt.", "r²SCAN": 0.61, "r²SCAN+rVV10": 0.69, "PBEsol": 1.08, "RPBE": 0.74}, {"member": "O", "note": "Its own record lists a doubt.", "r²SCAN": 1.24, "r²SCAN+rVV10": 1.29, "PBEsol": 1.51, "RPBE": 1.34}, {"member": "F", "note": "That vacancy isn't a plain one: with the guest a host atom leaves its site. Its own record lists a doubt.", "r²SCAN": 3.37, "r²SCAN+rVV10": 3.46, "PBEsol": 3.61, "RPBE": 3.37}, {"member": "Cl", "note": "Its own record lists a doubt.", "r²SCAN": 5.04, "r²SCAN+rVV10": 5.18, "PBEsol": 5.51, "RPBE": 4.99}], "agreement": {"margin": 0.03, "all methods": {"on_each_member's_sign": {"agree": 6, "disagree": 0}, "on_each_pair's_order": {"agree": 13, "disagree": 1, "too_close_to_tell": 1}}, "r²SCAN+rVV10 against r²SCAN": {"on_each_member's_sign": {"agree": 6, "disagree": 0}, "on_each_pair's_order": {"agree": 14, "disagree": 0, "too_close_to_tell": 1}, "mean_difference": 0.075, "mean_absolute_difference_as_percent_of_the_mean_size": 3.6, "mean_absolute_difference_in_changes_between_members_as_percent_of_their_mean_size": 2.6}, "PBEsol against r²SCAN": {"on_each_member's_sign": {"agree": 6, "disagree": 0}, "on_each_pair's_order": {"agree": 13, "disagree": 1, "too_close_to_tell": 1}, "mean_difference": 0.29, "mean_absolute_difference_as_percent_of_the_mean_size": 14.1, "mean_absolute_difference_in_changes_between_members_as_percent_of_their_mean_size": 9.9}, "RPBE against r²SCAN": {"on_each_member's_sign": {"agree": 6, "disagree": 0}, "on_each_pair's_order": {"agree": 14, "disagree": 0, "too_close_to_tell": 1}, "mean_difference": 0.0333, "mean_absolute_difference_as_percent_of_the_mean_size": 2.6, "mean_absolute_difference_in_changes_between_members_as_percent_of_their_mean_size": 4.3}}}]}